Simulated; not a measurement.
{"property": "local vibrational modes of a defect", "host": "zinc-blende GaP", "formula": "GaP", "defect": "N on a site of P paired with a vacancy of Ga", "symbol": "N_P–v_Ga", "charge": "-2", "method": "Plane-wave PAW DFT in VASP 6.6.1, in the meta-GGA r²SCAN, was to relax the defect in a supercell, of 64 sites with a 2×2×2 k-mesh, and find its modes by finite displacements. The form and spin that it starts from were the lowest at this charge in HSE06, in a search of many sites, shapes and spins in our DFT code, on an earlier build, in which this charge is stable for some Fermi levels. That leaves out states whose carrier spreads into the host's bands. Such a search misses a lower form in about 4% of cases.", "no_result_in_r²SCAN_in_that_cell": "Its highest filled level and its lowest empty one nearly coincide. So it has no wavenumbers here, which doesn't show that the real defect lacks local modes.", "run_times": ["r²SCAN relaxation, force constants and local modes, in VASP, with no result: 2,705 s on 32 vCPUs (AMD EPYC)."]}